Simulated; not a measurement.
{"property": "ideal tensile strength", "host": "Ge", "host_structure": "diamond-cubic", "load": "tension along [1 1 1]", "guest": "Si on 1 of 16 Ge sites", "cell": "Ge15Si", "series": ["The ideal strength of diamond-cubic Ge in tension along [1 1 1], with a guest on 1 of 16 Ge sites", "The ideal strength of diamond-cubic Ge in tension along [1 1 1], by its share of Si on Ge sites"], "definition": "The crystal is stretched along [1 1 1], which is z, with its atoms and the other five stresses relaxed. The x axis is along [1 -1 0]. The guests form an ordered, neutral superlattice, whether or not so much would dissolve. Its planes of guests can set the peak, so a random solution's strength may be quite different. The ideal strength is the first peak of the true stress against the engineering strain, along a path that keeps the cell's periodicity and the symmetry that the load leaves. It is an upper bound for a crystal with no defects, and real ones usually fail far below it.", "method": "r²SCAN, PBEsol and RPBE each relaxed the crystal and followed its own path, in VASP 6.6.1 (a patched build), in a cell of 16 atoms with 216 k-points and Gaussian smearing of 0.1 eV. All values are from plane waves to 600 eV and the PAW datasets Ge_d_GW and Si. Stresses were corrected for the basis's Pulay stress. An optimiser of ours relaxed whatever the load's symmetry leaves free, until what was left should change the stress by about 1% or 0.02 GPa, though a point, even the peak, can be some 6% high where the crystal is about to give way. The highest point was then nudged, within that symmetry, and relaxed again more tightly. A fall of under 2% or 0.1 GPa isn't counted as a peak. The peak is the highest calculated point, so its strain can be off by half a step, and its stress can be about 2% low. HSE06 is a single point at r²SCAN's peak, on 8 k-points. Its stress is the slope of its energy along that path, with r²SCAN's change to the finer mesh added, so it only estimates its own peak. The runs had no spin, and at the highest stress a start from parallel moments found no lower state. With no load, the cell was also relaxed from a shake, which found nothing over 0.015 eV lower. It was then relaxed with each unlike bond of the guest pulled open by 1 Å, which found nothing over 0.01 eV lower. The pure host's path, on its own usual k-mesh, was tested near its highest stress, and further back if it was unstable there. The test took the phonons by finite displacements (Phonopy), at the 16 wavevectors of a supercell of 32 atoms with 54 k-points, and long waves in every direction from the elastic constants under that stress. It misses instabilities at other wavevectors, and any that has healed by that strain. Wavevectors are in the conventional cell's reciprocal vectors. Gaps are those on the k-mesh. There is no spin–orbit coupling, zero-point motion or temperature.", "known_errors": "Values of this sort haven't been checked against measurements. In a sample of cases, a finer k-mesh with less smearing moved most peaks by under 1%, but several metals' by up to 7%. Where a curve pauses, the mesh can also decide whether that pause counts as the first peak, and so change the value severalfold. Single points in a second code, our DFT code, on the same structures gave most peak stresses within 2%, and all over 1 GPa within 6%. Where PBEsol's peak was estimated in the same way as HSE06's, as a test, it missed that functional's own by 1% at the median, but by over 10% in a few cases. ", "doubts": ["Some of these results are doubtful; see the notes after them."], "peak_stress_GPa": {"r2SCAN": 15.0, "PBEsol": 14.0, "RPBE": 11.3, "HSE06": 15.4}, "agreement": "The methods span 4.1 GPa, or 29% of their mean size.", "strain_at_the_peak_percent": {"r2SCAN": 17.5, "PBEsol": 17.5, "RPBE": 17.5}, "how_the_path_ends": {"r2SCAN, PBEsol and RPBE": "The stress passes through a smooth peak."}, "earlier_instability": "Whether a distortion that the path forbids sets in earlier wasn't tested. In r²SCAN, in the pure host, no tested phonon or long wave is clearly unstable at a strain of 15.0%, where the stress is 98% of its highest.", "pure_host_peak_stress_on_the_same_k_points_GPa": {"r2SCAN": 14.6, "PBEsol": 13.6, "RPBE": 10.9}, "change_from_the_pure_host_percent": {"r2SCAN": 3.0, "PBEsol": 2.9, "RPBE": 3.7}, "agreement_on_the_change": "The methods agree on the sign. They span 0.8 percentage points, or 25% of their mean size.", "unstrained_crystal": {"space_group": "R3m (160)", "conventional_cell_to_which_the_indices_refer_as_a_mean_over_the_supercell": {"r2SCAN": {"a_ang": 5.663}, "PBEsol": {"a_ang": 5.655}, "RPBE": {"a_ang": 5.795}}, "volume_that_the_guest_adds_good_to_about_1_r2SCAN_ang3": -3.2, "structure_r2SCAN": {"cell_ang": [[-4.006, -2.313, 6.54], [4.006, -2.313, 6.54], [0.0, 4.625, 6.54]], "atoms_ang": ["Ge 0.000 0.000 2.423", "Ge 0.000 2.312 3.270", "Ge 0.000 2.340 5.732", "Ge 2.003 -1.156 3.270", "Ge 2.026 -1.170 5.732", "Ge 2.003 1.156 6.539", "Ge 2.004 1.157 8.992", "Ge -2.003 -1.156 3.270", "Ge -2.026 -1.170 5.732", "Ge -2.003 1.156 6.539", "Ge -2.004 1.157 8.992", "Ge 0.000 -2.312 6.539", "Ge 0.000 -2.313 8.992", "Ge 0.000 0.000 9.809", "Ge 0.000 0.000 12.263", "Si 0.000 0.000 0.000"]}}, "path_r2SCAN": {"columns": ["strain_percent", "stress_GPa", "energy_meV_per_atom", "volume_change_percent", "strain_along_x_percent", "strain_along_y_percent", "the_Ge–Ge_bond_that_stretches_most_ang", "gap_eV"], "rows": ["0.0 | 0.04 | 0.0 | 0.0 | 0.0 | 0.0 | 2.462 | 0.44", "1.0 | 1.59 | 1.1 | 0.6 | -0.2 | -0.2 | 2.478 | 0.36", "2.5 | 3.77 | 6.8 | 1.8 | -0.4 | -0.4 | 2.504 | 0.2", "5.0 | 6.96 | 26.0 | 3.7 | -0.6 | -0.6 | 2.55 | 0.0", "7.5 | 9.76 | 55.4 | 5.7 | -0.8 | -0.8 | 2.601 | 0.0", "10.0 | 11.9 | 93.1 | 7.8 | -1.0 | -1.0 | 2.658 | 0.0", "12.5 | 13.6 | 137.7 | 10.1 | -1.1 | -1.1 | 2.722 | 0.0", "15.0 | 14.6 | 186.7 | 12.2 | -1.2 | -1.2 | 2.792 | 0.0", "17.5 | 15.0 | 238.0 | 14.2 | -1.4 | -1.4 | 2.875 | 0.0", "20.0 | 14.7 | 289.2 | 16.4 | -1.5 | -1.5 | 2.96 | 0.0"]}, "path_PBEsol_strain_percent_and_stress_GPa": "0.0 -0.05; 1.0 1.36; 2.5 3.31; 5.0 6.18; 7.5 8.73; 10.0 11.0; 12.5 12.7; 15.0 13.6; 16.2 13.8; 17.5 14.0; 20.0 13.8; 22.5 13.5", "path_RPBE_strain_percent_and_stress_GPa": "0.0 0.06; 1.0 1.2; 2.5 2.91; 5.0 5.36; 7.5 7.46; 10.0 9.28; 12.5 10.5; 15.0 11.2; 17.5 11.3; 18.8 11.1; 20.0 10.6", "at_the_highest_stress_r2SCAN": {"space_group": "R3m (160)", "stresses_xx_yy_zz_yz_xz_xy_GPa_tension_positive": [0.03, 0.03, 15.0, 0.0, 0.0, 0.0], "bonds_in_the_cell_with_their_lengths_unstrained_and_here_ang": ["3 Ge–Ge: 2.46 to 2.88", "1 Ge–Ge: 2.45 to 2.85", "1 Ge–Si: 2.42 to 2.81", "3 Ge–Ge: 2.45 to 2.82", "3 Ge–Ge: 2.45 to 2.50", "9 Ge–Ge: 2.45 to 2.49", "9 Ge–Ge: 2.46 to 2.50", "3 Ge–Si: 2.42 to 2.45"], "structure": {"cell_ang": [[-3.95, -2.28, 7.684], [3.95, -2.28, 7.684], [0.0, 4.561, 7.684]], "atoms_ang": ["Ge 0.000 0.000 2.812", "Ge 0.000 2.276 3.855", "Ge 0.000 2.306 6.730", "Ge 1.971 -1.138 3.855", "Ge 1.997 -1.153 6.730", "Ge 1.977 1.142 7.715", "Ge 1.977 1.142 10.538", "Ge -1.971 -1.138 3.855", "Ge -1.997 -1.153 6.730", "Ge -1.977 1.142 7.715", "Ge -1.977 1.142 10.538", "Ge 0.000 -2.283 7.715", "Ge 0.000 -2.283 10.538", "Ge 0.000 0.000 11.544", "Ge 0.000 0.000 14.390", "Si 0.000 0.000 -0.001"]}}, "gaps_there_on_HSE06's_mesh_eV": {"HSE06": 0.0, "r2SCAN": 0.0}, "notes_on_the_results": {"doubts": ["HSE06's estimate is rough, since on its coarser k-mesh the same estimate of r²SCAN's own stress is 19% off."]}, "run_times": ["r²SCAN relaxation of the crystal, in VASP, 2 runs (2 atoms): 35 to 154 s each on 16 vCPUs (AMD EPYC).", "r²SCAN relaxations of the crystal with its guest, in VASP, 2 runs (16 atoms): 2,132 to 2,600 s each on 32 vCPUs (AMD EPYC, Intel Xeon).", "r²SCAN relaxation of the crystal, in VASP (16 atoms): 4,373 s on 32 vCPUs (AMD EPYC).", "r²SCAN relaxations along the path, in VASP, 6 runs (16 atoms): 1,267 to 5,309 s each on 32 vCPUs (AMD EPYC, Intel Xeon).", "r²SCAN relaxations along the path, in VASP, 3 runs (2 atoms): 599 to 1,359 s each on 16 vCPUs (AMD EPYC).", "r²SCAN phonons and stiffness of the unstrained crystal, in VASP (32 atoms): 3,230 s on 32 vCPUs (AMD EPYC).", "r²SCAN phonons and stiffness of the strained crystal, in VASP (32 atoms): 3,542 s on 32 vCPUs (AMD EPYC).", "r²SCAN single point at the peak, and a trial of moments, in VASP (16 atoms): 836 s on 32 vCPUs (AMD EPYC).", "HSE06 single point at the peak, in VASP (16 atoms): 1,897 s on 32 vCPUs (AMD EPYC).", "r²SCAN single point at the peak, in VASP (16 atoms): 131 s on 32 vCPUs (Intel Xeon).", "PBEsol relaxation of the crystal, in VASP (16 atoms): 746 s on 32 vCPUs (AMD EPYC).", "PBEsol relaxations along the path, in VASP, 4 runs (16 atoms): 1,077 to 1,670 s each on 32 vCPUs (AMD EPYC, Intel Xeon).", "PBEsol relaxation of the crystal, in VASP (2 atoms): 47 s on 16 vCPUs (AMD EPYC).", "PBEsol relaxations along the path, in VASP (2 atoms): 246 s on 16 vCPUs (AMD EPYC).", "RPBE relaxation of the crystal, in VASP (16 atoms): 1,317 s on 32 vCPUs (AMD EPYC).", "RPBE relaxations along the path, in VASP, 5 runs (16 atoms): 928 to 1,658 s each on 32 vCPUs (AMD EPYC).", "RPBE relaxation of the crystal, in VASP (2 atoms): 286 s on 16 vCPUs (AMD EPYC).", "RPBE relaxations along the path, in VASP (2 atoms): 267 s on 16 vCPUs (Intel Xeon)."]}